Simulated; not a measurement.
{"reaction": "WH2Cp2 + AlCl3 → WHCp2Cl + AlHCl2", "what": "Exchange of ligands in the gas: H on W changes places with Cl on the Al of AlCl3.", "abbreviations": {"Cp": "cyclopentadienyl, C5H5"}, "about": "One reaction of two uncharged molecules in the gas. The first is a precursor for atomic layer or chemical vapour deposition, a fragment of one or the product of its earlier exchanges, and the other a co-reactant, etchant, by-product or radical that it may meet. Such reactions run where doses overlap, and are only analogues of those on a surface. The reaction was listed by rule, so the same pair may react faster in another way, and its molecules may never have been made. Each is taken as a monomer, though some, such as BH3 and many of Al's, dimerise. Formulas show which atoms are joined, and no multiple bonds.", "method": {"program": "PySCF 2.15.1, in Gaussian basis sets with density fitting. Elements beyond Kr have scalar-relativistic core potentials, and lighter ones no relativity.", "search": "The learned potential OrbMol-v2 searched each molecule's shapes, conformers and spins. It sought the path from random guesses with the bonds half made, and by drawing the free molecules together, and followed each saddle down on both sides. Isomers of one complex are taken to interconvert freely.", "structures": "The lowest few forms of each molecule and the lowest path's saddles were relaxed in ωB97X-D3(BJ), in def2-TZVP with def2-SVP on C and H. So were that path's intermediates, and the reactants' complex and the deepest one where the potential binds them by over 34 kJ/mol, in one whole spin. That functional also gave the harmonic vibrations (by finite differences), the dipoles, the Mayer bond orders and the Hirshfeld charges, whose free atoms are spherical, spin-restricted Hartree–Fock ones.", "energies": "Single points on those structures in def2-TZVPD, with no counterpoise correction. ωB97M-V is the main method, and each molecule has the spin that is lowest in it. Open shells are unrestricted, and so is a singlet saddle, pair's complex or molecule with a partly filled d shell, where ωB97X-D3(BJ) finds that lower. Those states were tested for stability only in that functional, from which the others start. The d⁰ molecules of Cr, Ru and Os were tested too, unless a doubt says otherwise, but are taken as open shells only where all four functionals prefer that by 8 kJ/mol or more, since exact exchange favours it. Other singlet molecules are restricted and untested. r²SCAN has no exact exchange, and usually puts barriers too low. Spin–orbit coupling is left out, but for the levels of free O, OH and halogen atoms, which are from separate first-order PBE0 runs in our DFT code.", "thermal_terms": "Ideal gases at 1 bar, of rigid rotors with unscaled harmonic vibrations, each in one conformer. The entropy of modes under about 100 cm⁻¹ is damped by Grimme's formula. All the methods share these terms.", "rates": "Transition-state theory from the free reactants over each saddle, with Eckart's tunnelling. That is in series with their meeting, as hard spheres 5 Å across, and with the products' parting, by detailed balance with such a meeting (or for a single product, with its falling apart at kT/h). They're forward rates, in the limit of high pressure, with any complex in a steady state. An error of 10 kJ/mol changes one eightfold at 300 °C. The shared entropies' error can be tenfold too, and isn't in the spread."}, "known_errors": ["Against measurements on small molecules, ωB97M-V missed three of our five marks. Its reaction enthalpies are off by 7 kJ/mol on average (8%) in 27 cases with no transition metal, which passed, and by 20 (24%) in 14 with one, which missed. Its 16 rates of abstraction are off threefold on average, which passed. Its 12 other rates are off twentyfold, and their changes between like cases by 106%, which missed. The worst are its only two of transition metals: Ti(NMe2)4 with NH3 is ten million times too slow, for no known reason, and Fe(CO)4 with H2, which changes spin, 20,000 times too fast. Its 20 activation energies are off by 7 kJ/mol (42%), which missed. In that order CCSD(T), which lacks that Ti case, is off by 6%, 16%, elevenfold, eightfold and 21%. Four more cases have no calculated rate. Nearly all the rates are of silanes and germanes, and none is of Mo, W, Ru, Rh or Ir, nor of an exchange between centres, a silylation, an addition to an oxo or a transfer of O.", "In 47 random cases with a rate, most of them small, a separate search from other random starts gave one over ten times higher in 1 (2%), by 300,000 times, and over ten times lower in 2.", "DFT refines only the potential's lowest saddle for a stage, unless that fails. "], "molecules": {"WH2Cp2": {"spin": "singlet", "reacting_bonds": ["W–H 1.70 Å, order 0.90"], "charges_e": ["W +0.17"], "dipole_D": 1.55, "symmetry_number": 2}, "AlCl3": {"spin": "singlet", "reacting_bonds": ["Al–Cl 2.07 Å, order 1.27"], "charges_e": ["Al +0.54"], "dipole_D": 0.0, "symmetry_number": 6}, "WHCp2Cl": {"spin": "singlet", "reacting_bonds": ["W–Cl 2.45 Å, order 0.83"], "charges_e": ["W +0.27"], "dipole_D": 4.78, "symmetry_number": 1}, "AlHCl2": {"spin": "singlet", "reacting_bonds": ["Al–H 1.56 Å, order 0.96"], "charges_e": ["Al +0.54"], "dipole_D": 1.08, "symmetry_number": 2}}, "reaction_enthalpy_at_298_K_kJ_mol": {"ωB97M-V": 78.3, "PW6B95-D3(BJ)": 75.0, "PBE0-D3(BJ)": 79.7, "r²SCAN-D4": 82.3, "range": "7.3 kJ/mol, 9% of their mean size", "signs": "agree"}, "of_which_zero_point_kJ_mol": -1.7, "reaction_entropy_at_298_K_J_mol_K": 8.9, "ωB97M-V_reaction_free_energy_at_1_bar_kJ_mol": {"100 °C": 75.1, "200 °C": 74.2, "300 °C": 73.4, "400 °C": 72.5}, "paths": [{"whole_spin": "singlet", "tries": 232, "path": "The lowest found. A lower one may exist.", "stages": [{"saddle_between": "the reactants' complex and the products' complex, by descents on the potential, whose saddle is like this one", "imaginary_mode_cm-1": "342i", "enthalpy_over_the_free_reactants_at_298_K_kJ_mol": {"ωB97M-V": 35.0, "PW6B95-D3(BJ)": 23.4, "PBE0-D3(BJ)": 29.7, "r²SCAN-D4": 33.7, "range": "11.6 kJ/mol, 38% of their mean size", "signs": "agree"}, "of_which_zero_point_kJ_mol": 2.1, "entropy_at_298_K_J_mol_K": -175.3, "parting": ["W–H 2.45 Å, order 0.26", "Al–Cl 2.18 Å, order 0.86"], "forming": ["W–Cl 3.03 Å, order 0.33", "Al–H 1.59 Å, order 0.68"], "other_bonds_between_the_two": ["W–Al 3.48 Å, order 0.18"], "charge_on_the_first_reactants_atoms_e": 0.44, "structure_Å": "W 0.00 0.00 0.00; C 1.04 -2.03 -0.41; H 2.04 -2.12 -0.81; C -0.17 -1.87 -1.18; H -0.25 -1.92 -2.26; C -1.26 -1.80 -0.23; H -2.32 -1.79 -0.48; C -0.71 -1.88 1.10; H -1.26 -1.86 2.04; C 0.69 -2.03 0.96; H 1.41 -2.04 1.79; C -1.54 1.59 0.60; H -2.08 1.58 1.54; C -0.33 2.30 0.35; H 0.25 2.84 1.10; C 0.07 2.09 -0.99; H 0.96 2.50 -1.46; C -0.90 1.22 -1.62; H -0.92 0.95 -2.67; C -1.90 0.94 -0.62; H -2.83 0.39 -0.80; H 1.34 0.18 -0.98; H 0.13 0.37 2.42; Al 1.54 0.80 3.02; Cl 2.68 0.80 1.17; Cl 2.29 -0.72 4.31; Cl 1.47 2.77 3.81"}], "lowest_complexes_found": [{"what": "the reactants' complex", "enthalpy_over_the_free_reactants_at_298_K_kJ_mol": {"ωB97M-V": -153.7, "PW6B95-D3(BJ)": -161.5, "PBE0-D3(BJ)": -155.7, "r²SCAN-D4": -139.4, "range": "22.1 kJ/mol, 14% of their mean size", "signs": "agree"}, "entropy_at_298_K_J_mol_K": -183.3, "parting": ["W–H 1.72 Å, order 0.69", "Al–Cl 2.17 Å, order 1.01"], "forming": ["W–Cl 3.89 Å, order 0.00", "Al–H 1.98 Å, order 0.20"], "other_bonds_between_the_two": ["W–Al 2.71 Å, order 0.51"], "charge_on_the_first_reactants_atoms_e": 0.53}]}], "rates": {"°C": [100, 200, 300, 400], "log10_rate_constant_cm3_per_molecule_and_s": {"ωB97M-V": [-20.7, -19.5, -18.8, -18.3], "PW6B95-D3(BJ)": [-19.7, -18.3, -17.7, -17.4], "PBE0-D3(BJ)": [-20.4, -19.0, -18.3, -17.9], "r²SCAN-D4": [-20.9, -19.4, -18.7, -18.2], "range": [1.2, 1.2, 1.1, 0.9]}, "ωB97M-V_log10_chance_per_collision": [-11.1, -10.0, -9.3, -8.8], "ωB97M-V_limited_at_300_°C_by": "a saddle", "ωB97M-V_tunnelling_factor_at_the_highest_saddle": [1.0, 1.0, 1.0, 1.0]}, "doubts": ["Some of these results are doubtful; see the notes after them."], "notes_on_the_results": {"doubts": ["At 100 °C and 1 bar a complex's free energy in ωB97M-V is 85 kJ/mol under both the free reactants' and the products'. So once collisions have cooled it the pair can be held there, and the products may come far more slowly than this rate, which counts only free reactants."]}, "run_times": ["search over shapes, conformers and spins, with the learned potential OrbMol-v2, 4 runs (4 to 23 atoms): 13 to 280 s each on 4 vCPUs (AMD EPYC).", "ωB97X-D3(BJ) relaxations and vibrations, and single points in four functionals, in PySCF, 2 runs (23 atoms): 2,770 to 4,897 s each on 8 vCPUs (AMD EPYC, Intel Xeon).", "ωB97X-D3(BJ) relaxations and vibrations, and single points in four functionals, in PySCF, 2 runs (4 atoms): 53 to 68 s each on 4 vCPUs (AMD EPYC).", "search for a reaction's path, with the learned potential OrbMol-v2, 2 runs (27 atoms): 922 to 1,784 s each on 16 vCPUs (AMD EPYC, Intel Xeon).", "ωB97X-D3(BJ) saddle search and vibrations, and single points in four functionals, in PySCF (27 atoms): 5,814 s on 16 vCPUs (AMD EPYC).", "ωB97X-D3(BJ) relaxation of a complex, its vibrations, and single points in four functionals, in PySCF (27 atoms): 7,674 s on 16 vCPUs (AMD EPYC)."]}